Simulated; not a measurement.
{"reaction": "Ru(cyclo[CHCHCHCHN])(EtCp) + Si(NH2)4 → Ru(cyclo[CHCHCHCHN])(NH2) + Si(NH2)3(cyclo[C(CH2CH3)CHCHCHCH])", "site": "Si(NH2)4 stands for an amino group. The surface is silicon nitride.", "what": "Exchange. It breaks Ru–C and Si–N, and makes Ru–N and Si–C.", "abbreviations": {"EtCp": "ethylcyclopentadienyl, C7H9"}, "about": "In area-selective deposition, unwanted growth often starts at a few sites or flaws of the surface that should stay bare. This is one first reaction at such a site, of a precursor, a fragment of one, an inhibitor, a co-reactant or a by-product. The second reactant is a small molecule that stands for one site of a surface, and its other groups only cap the bonds that would go on into the solid. It's free in the gas, so it lacks the solid's stiffness, crowding and neighbouring sites, and a cap that bends round and binds can set a value or a trend. Each molecule is taken as a monomer, though some dimerise, as many of Al's do. The entropies and rates are those of two free molecules, so they don't give a chance of sticking to a surface. The reaction was listed by rule, so the same pair may react faster in another way, and its molecules may never have been made. A complex may be held by a cap, and needn't be the lowest. Formulas show which atoms were joined at the start, and no multiple bonds.", "method": {"program": "PySCF 2.15.1, in Gaussian basis sets with density fitting. Elements beyond Kr have scalar-relativistic core potentials, and lighter ones no relativity.", "search": "The learned potential OrbMol-v2 searched each molecule's shapes, conformers and spins. It sought the path from random guesses with the bonds half made, and by drawing the free molecules together, and followed each saddle down on both sides. Isomers of one complex are taken to interconvert freely.", "structures": "The lowest few forms of each molecule and the lowest path's saddles were relaxed in ωB97X-D3(BJ), in def2-TZVP with def2-SVP on C and H. So were that path's intermediates, and the reactants' complex and the deepest one where the potential binds them by over 34 kJ/mol, in one whole spin. That functional also gave the harmonic vibrations (by finite differences), the dipoles, the Mayer bond orders and the Hirshfeld charges, whose free atoms are spherical, spin-restricted Hartree–Fock ones.", "energies": "Single points on those structures in def2-TZVPD, with no counterpoise correction. ωB97M-V is the main method, and each molecule has the spin that is lowest in it. Open shells are unrestricted, and so is a singlet saddle, pair's complex or molecule with a partly filled d shell, where ωB97X-D3(BJ) finds that lower. Those states were tested for stability only in that functional, from which the others start. The d⁰ molecules of Cr, Ru and Os were tested too, unless a doubt says otherwise, but are taken as open shells only where all four functionals prefer that by 8 kJ/mol or more, since exact exchange favours it. Other singlet molecules are restricted and untested. r²SCAN has no exact exchange, and usually puts barriers too low. Spin–orbit coupling is left out, but for the levels of free O, OH and halogen atoms, which are from separate first-order PBE0 runs in our DFT code.", "thermal_terms": "Ideal gases at 1 bar, of rigid rotors with unscaled harmonic vibrations, each in one conformer. The entropy of modes under about 100 cm⁻¹ is damped by Grimme's formula. All the methods share these terms.", "rates": "Transition-state theory from the free reactants over each saddle, with Eckart's tunnelling. That is in series with their meeting, as hard spheres 5 Å across, and with the products' parting, by detailed balance with such a meeting (or for a single product, with its falling apart at kT/h). They're forward rates, in the limit of high pressure, with any complex in a steady state. An error of 10 kJ/mol changes one eightfold at 300 °C. The shared entropies' error can be tenfold too, and isn't in the spread."}, "known_errors": ["Against measurements on small molecules, ωB97M-V missed three of our five marks. Its reaction enthalpies are off by 7 kJ/mol on average (8%) in 27 cases with no transition metal, which passed, and by 20 (24%) in 14 with one, which missed. Its 16 rates of abstraction are off threefold on average, which passed. Its 12 other rates are off twentyfold, and their changes between like cases by 106%, which missed. The worst are its only two of transition metals: Ti(NMe2)4 with NH3 is ten million times too slow, for no known reason, and Fe(CO)4 with H2, which changes spin, 20,000 times too fast. Its 20 activation energies are off by 7 kJ/mol (42%), which missed. In that order CCSD(T), which lacks that Ti case, is off by 6%, 16%, elevenfold, eightfold and 21%. Four more cases have no calculated rate. Nearly all the rates are of silanes and germanes, and none is of Mo, W, Ru, Rh or Ir, nor of an exchange between centres, a silylation, an addition to an oxo or a transfer of O.", "In 47 random cases with a rate, most of them small, a separate search from other random starts gave one over ten times higher in 1 (2%), by 300,000 times, and over ten times lower in 2.", "DFT refines only the potential's lowest saddle for a stage, unless that fails. ", "No site's model was checked against a measurement on a surface. So a small difference between two sites may be chance."], "molecules": {"Ru(cyclo[CHCHCHCHN])(EtCp)": {"spin": "singlet", "reacting_bonds": ["Ru–C 2.16 Å, order 0.53; summed over that group's 5 donor atoms, 2.51"], "charges_e": ["Ru +0.31"], "dipole_D": 1.69, "symmetry_number": 1}, "Si(NH2)4": {"spin": "singlet", "reacting_bonds": ["Si–N 1.72 Å, order 1.18"], "charges_e": ["Si +0.46"], "dipole_D": 0.01, "symmetry_number": 4}, "Ru(cyclo[CHCHCHCHN])(NH2)": {"spin": "singlet", "reacting_bonds": ["Ru–N 1.89 Å, order 0.96"], "charges_e": ["Ru +0.36"], "dipole_D": 1.82, "symmetry_number": 1}, "Si(NH2)3(cyclo[C(CH2CH3)CHCHCHCH])": {"spin": "singlet", "reacting_bonds": ["Si–C 1.92 Å, order 0.85"], "charges_e": ["Si +0.45"], "dipole_D": 1.06, "symmetry_number": 1}}, "reaction_enthalpy_at_298_K_kJ_mol": {"ωB97M-V": 360.0, "PW6B95-D3(BJ)": 362.6, "PBE0-D3(BJ)": 352.9, "r²SCAN-D4": 347.9, "range": "14.7 kJ/mol, 4% of their mean size", "signs": "agree"}, "of_which_zero_point_kJ_mol": -8.8, "reaction_entropy_at_298_K_J_mol_K": 44.5, "ωB97M-V_reaction_free_energy_at_1_bar_kJ_mol": {"100 °C": 343.8, "200 °C": 339.8, "300 °C": 335.9, "400 °C": 332.0}, "paths": [{"whole_spin": "singlet", "tries": 124, "path": "The lowest found. A lower one may exist.", "stages": [{"saddle_between": "the reactants' complex and an intermediate with both the old and the new bonds, by descents on the potential, whose saddle is like this one", "imaginary_mode_cm-1": "90i", "enthalpy_over_the_free_reactants_at_298_K_kJ_mol": {"ωB97M-V": 271.5, "PW6B95-D3(BJ)": 270.4, "PBE0-D3(BJ)": 259.4, "r²SCAN-D4": 246.1, "range": "25.4 kJ/mol, 10% of their mean size", "signs": "agree"}, "of_which_zero_point_kJ_mol": 5.9, "entropy_at_298_K_J_mol_K": -202.5, "parting": ["Ru–C 2.09 Å, order 0.57; summed over that group's 5 donor atoms, 1.68", "Si–N 1.84 Å, order 0.84"], "forming": ["Ru–N 2.10 Å, order 0.53", "Si–C 2.15 Å, order 0.57"], "charge_on_the_first_reactants_atoms_e": 0.15, "structure_Å": "Ru 0.00 0.00 0.00; C -0.04 0.07 5.07; H 0.96 -0.30 4.80; H -0.18 -0.12 6.15; H -0.05 1.16 4.91; C -1.14 -0.63 4.25; H -2.12 -0.29 4.62; H -1.12 -1.71 4.45; C -1.04 -0.38 2.73; C 0.32 -0.63 2.13; H 0.89 -1.53 2.33; C 0.93 0.61 1.78; H 1.99 0.82 1.67; C -0.14 1.59 1.76; H -0.05 2.64 1.46; C -1.27 1.01 2.35; H -2.20 1.55 2.53; C 1.76 0.64 -1.17; H 2.56 1.29 -0.83; C 1.68 -0.78 -1.07; H 2.41 -1.46 -0.63; C 0.45 -1.15 -1.69; H 0.06 -2.16 -1.87; N -0.22 -0.03 -2.17; C 0.56 1.04 -1.84; H 0.24 2.06 -2.08; N -1.93 -0.79 0.22; H -2.10 -1.44 -0.54; H -2.57 -0.02 0.06; Si -2.48 -1.65 1.76; N -1.58 -3.02 2.31; H -1.72 -3.91 1.86; H -0.73 -2.99 2.85; N -3.77 -0.78 2.55; H -4.68 -1.21 2.58; H -3.63 -0.20 3.36; N -3.56 -2.73 0.76; H -4.32 -2.25 0.28; H -3.98 -3.49 1.28"}, {"saddle_between": "an intermediate with both the old and the new bonds and the products' complex, by descents on the potential, whose saddle is like this one", "imaginary_mode_cm-1": "109i", "enthalpy_over_the_free_reactants_at_298_K_kJ_mol": {"ωB97M-V": 230.5, "PW6B95-D3(BJ)": 241.1, "PBE0-D3(BJ)": 223.5, "r²SCAN-D4": 214.1, "range": "27.0 kJ/mol, 12% of their mean size", "signs": "agree"}, "of_which_zero_point_kJ_mol": 6.5, "entropy_at_298_K_J_mol_K": -203.0, "parting": ["Ru–C 2.14 Å, order 0.66; summed over that group's 5 donor atoms, 1.31", "Si–N 2.79 Å, order 0.11"], "forming": ["Ru–N 2.06 Å, order 0.76", "Si–C 1.90 Å, order 0.91"], "other_bonds_between_the_two": ["Ru–N 2.14 Å, order 0.46"], "charge_on_the_first_reactants_atoms_e": 0.02, "structure_Å": "Ru 0.00 0.00 0.00; C 0.49 0.48 5.16; H 1.41 0.20 4.64; H 0.48 1.58 5.25; H 0.53 0.05 6.18; C -0.75 -0.02 4.41; H -1.66 0.28 4.96; H -0.74 -1.12 4.41; C -0.84 0.47 2.95; C -0.73 1.98 2.85; H -1.45 2.66 3.32; C 0.32 2.34 2.10; H 0.62 3.37 1.87; C 1.01 1.14 1.58; H 2.07 1.17 1.34; C 0.34 0.00 2.11; H 0.86 -0.93 2.38; C 0.27 -0.11 -2.23; H -0.43 0.30 -2.96; C 1.37 0.56 -1.60; H 1.74 1.57 -1.80; C 1.97 -0.43 -0.75; H 2.86 -0.33 -0.14; N 1.31 -1.64 -0.82; C 0.26 -1.41 -1.68; H -0.44 -2.21 -1.90; N -1.43 1.48 0.02; H -1.81 1.56 -0.92; H -1.04 2.39 0.22; Si -2.41 -0.13 2.08; N -1.78 -1.01 0.64; H -1.61 -1.98 0.85; H -2.45 -0.97 -0.12; N -3.74 0.86 1.65; H -4.45 1.03 2.34; H -3.54 1.64 1.05; N -3.15 -1.29 3.13; H -4.04 -1.70 2.91; H -2.66 -1.80 3.84"}], "lowest_complexes_found": [{"what": "the reactants' complex", "enthalpy_over_the_free_reactants_at_298_K_kJ_mol": {"ωB97M-V": -27.2, "PW6B95-D3(BJ)": -26.8, "PBE0-D3(BJ)": -28.1, "r²SCAN-D4": -25.4, "range": "2.7 kJ/mol, 10% of their mean size", "signs": "agree"}, "entropy_at_298_K_J_mol_K": -161.4, "parting": ["Ru–C 2.15 Å, order 0.52; summed over that group's 5 donor atoms, 2.54", "Si–N 1.72 Å, order 1.15"], "forming": ["Ru–N 4.07 Å, order 0.00", "Si–C 5.44 Å, order 0.00"], "charge_on_the_first_reactants_atoms_e": 0.03}, {"what": "an intermediate with both the old and the new bonds", "enthalpy_over_the_free_reactants_at_298_K_kJ_mol": {"ωB97M-V": 202.0, "PW6B95-D3(BJ)": 207.1, "PBE0-D3(BJ)": 190.4, "r²SCAN-D4": 186.0, "range": "21.1 kJ/mol, 11% of their mean size", "signs": "agree"}, "entropy_at_298_K_J_mol_K": -207.2, "parting": ["Ru–C 2.19 Å, order 0.59; summed over that group's 5 donor atoms, 1.17", "Si–N 1.94 Å, order 0.79"], "forming": ["Ru–N 2.06 Å, order 0.63", "Si–C 1.94 Å, order 0.84"], "other_bonds_between_the_two": ["Ru–N 2.10 Å, order 0.55"], "charge_on_the_first_reactants_atoms_e": 0.01}]}], "rates": {"°C": [100, 200, 300, 400], "log10_rate_constant_cm3_per_molecule_and_s": {"ωB97M-V": [-57.7, -47.3, -41.6, -37.8], "PW6B95-D3(BJ)": [-58.1, -47.5, -41.5, -37.7], "PBE0-D3(BJ)": [-56.8, -46.4, -40.5, -36.8], "r²SCAN-D4": [-56.1, -45.8, -39.4, -35.8], "range": [2.0, 1.7, 2.2, 2.0]}, "ωB97M-V_log10_chance_per_collision": [-48.2, -37.8, -32.1, -28.3], "ωB97M-V_limited_at_300_°C_by": "a saddle", "ωB97M-V_tunnelling_factor_at_the_highest_saddle": [1.0, 1.0, 1.0, 1.0]}, "run_times": ["search over shapes, conformers and spins, with the learned potential OrbMol-v2, 2 runs (26 atoms): 158 to 200 s each on 16 vCPUs (AMD EPYC).", "ωB97X-D3(BJ) relaxations and vibrations, and single points in four functionals, in PySCF, 3 runs (13 to 26 atoms): 249 to 8,035 s each on 8 vCPUs (AMD EPYC).", "search over shapes, conformers and spins, with the learned potential OrbMol-v2, 2 runs (13 atoms): 44 to 55 s each on 4 vCPUs (AMD EPYC).", "ωB97X-D3(BJ) relaxations and vibrations, and single points in four functionals, in PySCF (26 atoms): 1,603 s on 16 vCPUs (AMD EPYC).", "search for a reaction's path, with the learned potential OrbMol-v2 (39 atoms): 5,493 s on 16 vCPUs (AMD EPYC).", "ωB97X-D3(BJ) saddle search and vibrations, and single points in four functionals, in PySCF, 2 runs (39 atoms): 7,930 to 9,056 s each on 32 vCPUs (AMD EPYC).", "ωB97X-D3(BJ) relaxation of a complex, its vibrations, and single points in four functionals, in PySCF, 2 runs (39 atoms): 7,894 to 10,594 s each on 32 vCPUs (AMD EPYC)."]}